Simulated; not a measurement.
{"series": "On Cu(111) with an adatom, one Cu atom takes one acac after another", "what_changes": "their number", "about": "These values are gathered from the members' own records, and the series may have further members that aren't given here. A pair of members is compared in the methods that have both. The methods disagree on it if two put it in opposite orders, each by more than any stated margin, and it's otherwise too close to tell if one is within that margin. Signs are counted likewise. A percentage is null where the mean size is within the margin. Agreement between methods doesn't show that they're right.", "quantities": [{"quantity": "the energy to take up the last ligand from its acid, in eV", "methods_and_checks": ["A model of a step in thermal atomic layer etching. Materials and reagents are varied systematically, so this pair needn't be a known or workable etch. Each value is the energy of its equation's right side less the left, so a large positive one is a very unfavourable step. What isn't in square brackets is a gas. Each gas is the one written molecule, though some would condense or form dimers, as those of Al and Ga do strongly. Plane-wave PAW DFT, with no zero-point terms. Learned potentials proposed the structures, r²SCAN+rVV10 converged them, and any other method is a single point on those. RPBE has no dispersion term, so can put a state that dispersion binds, as it does a large adsorbed molecule, far too high. This sort of step hasn't been checked against measurements on surfaces."], "members": [{"member": "1", "note": "[surface] + Hacac → [Cu with 1 acac] + 0.5 H₂. acac is acetylacetonate.", "r²SCAN+rVV10": -1.2, "rev-vdW-DF2": -0.8, "RPBE": 0.03}, {"member": "2", "note": "[Cu with 1 acac] + Hacac → [Cu with 2 acac] + 0.5 H₂. acac is acetylacetonate. Its own record lists a doubt.", "r²SCAN+rVV10": -0.67, "rev-vdW-DF2": -0.22, "RPBE": 1.51}], "agreement": {"margin": 0.03, "all methods but RPBE": {"on_each_member's_sign": {"agree": 2, "disagree": 0}, "on_each_pair's_order": {"agree": 1, "disagree": 0}}, "all methods": {"on_each_member's_sign": {"agree": 0, "disagree": 1, "too_close_to_tell": 1}, "on_each_pair's_order": {"agree": 1, "disagree": 0}}, "rev-vdW-DF2 against r²SCAN+rVV10": {"on_each_member's_sign": {"agree": 2, "disagree": 0}, "on_each_pair's_order": {"agree": 1, "disagree": 0}, "mean_difference": 0.425, "mean_absolute_difference_as_percent_of_the_mean_size": 45.5, "mean_absolute_difference_in_changes_between_members_as_percent_of_their_mean_size": 9.4}, "RPBE against r²SCAN+rVV10": {"on_each_member's_sign": {"agree": 0, "disagree": 1, "too_close_to_tell": 1}, "on_each_pair's_order": {"agree": 1, "disagree": 0}, "mean_difference": 1.71, "mean_absolute_difference_as_percent_of_the_mean_size": 182.4, "mean_absolute_difference_in_changes_between_members_as_percent_of_their_mean_size": 179.2}}}, {"quantity": "the energy for the atom to leave with its ligands, in eV", "methods_and_checks": ["A model of a step in thermal atomic layer etching. Materials and reagents are varied systematically, so this pair needn't be a known or workable etch. Each value is the energy of its equation's right side less the left, so a large positive one is a very unfavourable step. What isn't in square brackets is a gas. Each gas is the one written molecule, though some would condense or form dimers, as those of Al and Ga do strongly. Plane-wave PAW DFT, with no zero-point terms. Learned potentials proposed the structures, r²SCAN+rVV10 converged them, and any other method is a single point on those. RPBE has no dispersion term, so can put a state that dispersion binds, as it does a large adsorbed molecule, far too high. This sort of step hasn't been checked against measurements on surfaces."], "members": [{"member": "1", "note": "[Cu with 1 acac] → [flat surface] + Cu(acac).", "r²SCAN+rVV10": 2.76, "rev-vdW-DF2": 2.21, "RPBE": 1.19}, {"member": "2", "note": "[Cu with 2 acac] → [flat surface] + Cu(acac)₂. Its own record lists a doubt.", "r²SCAN+rVV10": 1.95, "rev-vdW-DF2": 1.46, "RPBE": -1.07}], "agreement": {"margin": 0.03, "all methods but RPBE": {"on_each_member's_sign": {"agree": 2, "disagree": 0}, "on_each_pair's_order": {"agree": 1, "disagree": 0}}, "all methods": {"on_each_member's_sign": {"agree": 1, "disagree": 1}, "on_each_pair's_order": {"agree": 1, "disagree": 0}}, "rev-vdW-DF2 against r²SCAN+rVV10": {"on_each_member's_sign": {"agree": 2, "disagree": 0}, "on_each_pair's_order": {"agree": 1, "disagree": 0}, "mean_difference": -0.52, "mean_absolute_difference_as_percent_of_the_mean_size": 22.1, "mean_absolute_difference_in_changes_between_members_as_percent_of_their_mean_size": 7.4}, "RPBE against r²SCAN+rVV10": {"on_each_member's_sign": {"agree": 1, "disagree": 1}, "on_each_pair's_order": {"agree": 1, "disagree": 0}, "mean_difference": -2.29, "mean_absolute_difference_as_percent_of_the_mean_size": 97.5, "mean_absolute_difference_in_changes_between_members_as_percent_of_their_mean_size": 179.0}}}, {"quantity": "the energy of the whole removal from this site, in eV", "methods_and_checks": ["A model of a step in thermal atomic layer etching. Materials and reagents are varied systematically, so this pair needn't be a known or workable etch. Each value is the energy of its equation's right side less the left, so a large positive one is a very unfavourable step. What isn't in square brackets is a gas. Each gas is the one written molecule, though some would condense or form dimers, as those of Al and Ga do strongly. Plane-wave PAW DFT, with no zero-point terms. Learned potentials proposed the structures, r²SCAN+rVV10 converged them, and any other method is a single point on those. RPBE has no dispersion term, so can put a state that dispersion binds, as it does a large adsorbed molecule, far too high. This sort of step hasn't been checked against measurements on surfaces."], "members": [{"member": "1", "note": "[surface] + Hacac → [flat surface] + Cu(acac) + 0.5 H₂.", "r²SCAN+rVV10": 1.56, "rev-vdW-DF2": 1.41, "RPBE": 1.21}, {"member": "2", "note": "[surface] + 2 Hacac → [flat surface] + Cu(acac)₂ + H₂. Its own record lists a doubt.", "r²SCAN+rVV10": 0.07, "rev-vdW-DF2": 0.44, "RPBE": 0.47}], "agreement": {"margin": 0.03, "all methods but RPBE": {"on_each_member's_sign": {"agree": 2, "disagree": 0}, "on_each_pair's_order": {"agree": 1, "disagree": 0}}, "all methods": {"on_each_member's_sign": {"agree": 2, "disagree": 0}, "on_each_pair's_order": {"agree": 1, "disagree": 0}}, "rev-vdW-DF2 against r²SCAN+rVV10": {"on_each_member's_sign": {"agree": 2, "disagree": 0}, "on_each_pair's_order": {"agree": 1, "disagree": 0}, "mean_difference": 0.11, "mean_absolute_difference_as_percent_of_the_mean_size": 31.9, "mean_absolute_difference_in_changes_between_members_as_percent_of_their_mean_size": 34.9}, "RPBE against r²SCAN+rVV10": {"on_each_member's_sign": {"agree": 2, "disagree": 0}, "on_each_pair's_order": {"agree": 1, "disagree": 0}, "mean_difference": 0.025, "mean_absolute_difference_as_percent_of_the_mean_size": 46.0, "mean_absolute_difference_in_changes_between_members_as_percent_of_their_mean_size": 50.3}}}, {"quantity": "the energy of the whole removal from the bulk crystal, in eV", "methods_and_checks": ["A model of a step in thermal atomic layer etching. Materials and reagents are varied systematically, so this pair needn't be a known or workable etch. Each value is the energy of its equation's right side less the left, so a large positive one is a very unfavourable step. What isn't in square brackets is a gas. Each gas is the one written molecule, though some would condense or form dimers, as those of Al and Ga do strongly. Plane-wave PAW DFT, with no zero-point terms. Learned potentials proposed the structures, r²SCAN+rVV10 converged them, and any other method is a single point on those. RPBE has no dispersion term, so can put a state that dispersion binds, as it does a large adsorbed molecule, far too high. This sort of step hasn't been checked against measurements on surfaces."], "members": [{"member": "1", "note": "[Cu's share of the crystal] + Hacac → Cu(acac) + 0.5 H₂.", "r²SCAN+rVV10": 2.53, "rev-vdW-DF2": 2.24, "RPBE": 1.93}, {"member": "2", "note": "[Cu's share of the crystal] + 2 Hacac → Cu(acac)₂ + H₂. Its own record lists a doubt.", "r²SCAN+rVV10": 1.04, "rev-vdW-DF2": 1.27, "RPBE": 1.19}], "agreement": {"margin": 0.03, "all methods but RPBE": {"on_each_member's_sign": {"agree": 2, "disagree": 0}, "on_each_pair's_order": {"agree": 1, "disagree": 0}}, "all methods": {"on_each_member's_sign": {"agree": 2, "disagree": 0}, "on_each_pair's_order": {"agree": 1, "disagree": 0}}, "rev-vdW-DF2 against r²SCAN+rVV10": {"on_each_member's_sign": {"agree": 2, "disagree": 0}, "on_each_pair's_order": {"agree": 1, "disagree": 0}, "mean_difference": -0.03, "mean_absolute_difference_as_percent_of_the_mean_size": 14.6, "mean_absolute_difference_in_changes_between_members_as_percent_of_their_mean_size": 34.9}, "RPBE against r²SCAN+rVV10": {"on_each_member's_sign": {"agree": 2, "disagree": 0}, "on_each_pair's_order": {"agree": 1, "disagree": 0}, "mean_difference": -0.225, "mean_absolute_difference_as_percent_of_the_mean_size": 21.0, "mean_absolute_difference_in_changes_between_members_as_percent_of_their_mean_size": 50.3}}}]}